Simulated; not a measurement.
{"series": "Adsorption of the hydrogen halides on α-cristobalite SiO₂(101) with 4.9 Si–H per nm², beyond DFT", "what_changes": "the halogen", "about": "These values are gathered from the members' own records, and the series may have further members that aren't given here. A pair of members is compared in the methods that have both. The methods disagree on it if two put it in opposite orders, each by more than any stated margin, and it's otherwise too close to tell if one is within that margin. Signs are counted likewise. A percentage is null where the mean size is within the margin. Agreement between methods doesn't show that they're right.", "quantities": [{"quantity": "adsorption energy, in eV", "methods_and_checks": ["Plane-wave PAW DFT, with one adsorbate in a periodic slab's cell. A learned potential proposed the poses, r²SCAN+rVV10 relaxed the best, and the other functionals took its lowest structure, which they relaxed again on metals and left as it was elsewhere, so another form may be lower in them. Each value is for the lowest structure found in which the adsorbate stays whole, counted from the clean slab and the free adsorbate, and is negative for binding. A member that reacted in every start, or in effect in its lowest structure, is missing. Reactions weren't searched for and no barrier was calculated, so a member with no remark on a lower product may be only metastable too. Members can also differ in their cell, as each one's coverage shows, and unlike surfaces in their slab's thickness and in how fully they're ended. The methods beyond DFT are single points on r²SCAN+rVV10's structures. The RPA takes the whole slab and PBEsol's orbitals, and rSE adds renormalised single excitations. A CCSD(T)-corrected value is RPA+rSE's on the slab, or failing that r²SCAN+rVV10's, plus CCSD(T)'s difference from it on a capped cluster."], "members": [{"member": "HF", "note": "0.6 per nm²; hydrogen-bonded; in r²SCAN+rVV10 its class is unchecked against measurements; in CCSD(T) its class is unchecked against measurements", "CCSD(T)-corrected": -0.26, "RPA+rSE": -0.31, "RPA": -0.22, "r²SCAN+rVV10": -0.34, "rev-vdW-DF2": -0.28, "RPBE-D3": -0.25, "HSE06-D3": -0.28, "ωB97M-V": -0.3}, {"member": "HCl", "note": "0.6 per nm²; hydrogen-bonded; in r²SCAN+rVV10 its class is unchecked against measurements; in CCSD(T) its class is unchecked against measurements", "CCSD(T)-corrected": -0.22, "RPA+rSE": -0.24, "RPA": -0.17, "r²SCAN+rVV10": -0.26, "rev-vdW-DF2": -0.23, "RPBE-D3": -0.24, "HSE06-D3": -0.27, "ωB97M-V": -0.25}], "agreement": {"margin": 0.05, "all methods": {"on_each_member's_sign": {"agree": 2, "disagree": 0}, "on_each_pair's_order": {"agree": 0, "disagree": 0, "too_close_to_tell": 1}}, "RPA+rSE against CCSD(T)-corrected": {"on_each_member's_sign": {"agree": 2, "disagree": 0}, "on_each_pair's_order": {"agree": 0, "disagree": 0, "too_close_to_tell": 1}, "mean_difference": -0.035, "mean_absolute_difference_as_percent_of_the_mean_size": 14.6, "mean_absolute_difference_in_changes_between_members_as_percent_of_their_mean_size": null}, "RPA against CCSD(T)-corrected": {"on_each_member's_sign": {"agree": 2, "disagree": 0}, "on_each_pair's_order": {"agree": 0, "disagree": 0, "too_close_to_tell": 1}, "mean_difference": 0.045, "mean_absolute_difference_as_percent_of_the_mean_size": 18.8, "mean_absolute_difference_in_changes_between_members_as_percent_of_their_mean_size": null}, "r²SCAN+rVV10 against CCSD(T)-corrected": {"on_each_member's_sign": {"agree": 2, "disagree": 0}, "on_each_pair's_order": {"agree": 0, "disagree": 0, "too_close_to_tell": 1}, "mean_difference": -0.06, "mean_absolute_difference_as_percent_of_the_mean_size": 25.0, "mean_absolute_difference_in_changes_between_members_as_percent_of_their_mean_size": null}, "rev-vdW-DF2 against CCSD(T)-corrected": {"on_each_member's_sign": {"agree": 2, "disagree": 0}, "on_each_pair's_order": {"agree": 0, "disagree": 0, "too_close_to_tell": 1}, "mean_difference": -0.015, "mean_absolute_difference_as_percent_of_the_mean_size": 6.3, "mean_absolute_difference_in_changes_between_members_as_percent_of_their_mean_size": null}, "RPBE-D3 against CCSD(T)-corrected": {"on_each_member's_sign": {"agree": 2, "disagree": 0}, "on_each_pair's_order": {"agree": 0, "disagree": 0, "too_close_to_tell": 1}, "mean_difference": -0.005, "mean_absolute_difference_as_percent_of_the_mean_size": 6.2, "mean_absolute_difference_in_changes_between_members_as_percent_of_their_mean_size": null}, "HSE06-D3 against CCSD(T)-corrected": {"on_each_member's_sign": {"agree": 2, "disagree": 0}, "on_each_pair's_order": {"agree": 0, "disagree": 0, "too_close_to_tell": 1}, "mean_difference": -0.035, "mean_absolute_difference_as_percent_of_the_mean_size": 14.6, "mean_absolute_difference_in_changes_between_members_as_percent_of_their_mean_size": null}, "ωB97M-V against CCSD(T)-corrected": {"on_each_member's_sign": {"agree": 2, "disagree": 0}, "on_each_pair's_order": {"agree": 0, "disagree": 0, "too_close_to_tell": 1}, "mean_difference": -0.035, "mean_absolute_difference_as_percent_of_the_mean_size": 14.6, "mean_absolute_difference_in_changes_between_members_as_percent_of_their_mean_size": null}}}]}